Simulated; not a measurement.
{"material": "amorphous Si₇₂Sc₂₈ oxide", "family": "silicate, aluminate and oxynitride glasses", "design": {"Al": 0, "Mg": 0, "Sr": 0, "La": 0, "Y": 0, "Sc": 28, "Ta": 0, "Ti": 0, "nitrogen": 0}, "nominal_atomic_percent": {"Si": 25.18, "Sc": 9.79, "O": 65.03}, "method": "One small cell of this glass, which a learned potential quenched from the melt. r²SCAN in the DFT code relaxed the atoms without spin, in a cell whose volume the potential had set, and HSE06 was run on the result. A gap lies between a cell's highest filled and lowest empty levels at Γ, so tail and defect states count. The formation energy is from the elements' crystals and O₂ and N₂ molecules, with no correction. The quench is many orders of magnitude faster than any real melt's, and the glass has no hydrogen or pores, so a deposited film may be denser or lighter. This composition may crystallise or unmix when it is really melted.", "check_against_measurements": "None of these values has been checked against measurements.", "atoms_in_the_cell": {"O": 52, "Sc": 8, "Si": 20}, "shows_crystalline_order": false, "formation_energy_ev_per_atom": -3.098, "r2scan_gap_ev": 4.495, "hse06_gap_ev": 5.875, "relaxation": {"converged": true, "steps": 7, "energy_change_ev": -0.101, "largest_force_left_ev_per_angstrom": 0.051}, "structure_from_the_learned_potential": {"cubic_cell_side_angstrom": 10.481, "positions_angstrom": {"O": [[1.564, 9.337, 3.33], [8.362, 5.423, 4.166], [4.68, 2.995, 7.784], [9.483, 9.139, 2.723], [2.921, 1.271, 7.656], [0.595, 7.021, 2.27], [3.055, 8.465, 5.376], [1.113, 9.929, 0.6], [4.629, 6.971, 1.114], [9.455, 2.344, 8.193], [9.706, 7.53, 10.133], [3.828, 5.6, 9.451], [9.086, 10.024, 9.867], [7.355, 2.987, 9.785], [8.928, 4.493, 0.781], [7.851, 2.877, 4.295], [7.305, 9.489, 8.119], [6.17, 5.076, 0.306], [8.288, 4.52, 7.831], [2.052, 3.654, 7.22], [8.295, 8.857, 5.332], [7.08, 2.021, 7.374], [1.031, 5.33, 8.937], [5.108, 1.002, 5.939], [1.518, 0.114, 5.736], [5.898, 4.613, 3.929], [2.378, 9.204, 7.824], [9.141, 6.598, 6.663], [3.534, 0.238, 3.967], [6.417, 7.193, 3.882], [2.837, 6.732, 7.392], [4.34, 9.576, 1.425], [5.511, 8.626, 9.737], [6.902, 8.505, 1.315], [4.868, 8.575, 7.235], [7.298, 6.801, 8.633], [5.283, 2.154, 3.621], [9.982, 3.858, 5.677], [1.913, 7.382, 9.906], [5.247, 0.477, 8.48], [0.14, 7.831, 4.843], [6.662, 5.795, 6.181], [6.927, 3.159, 1.877], [9.797, 1.957, 1.18], [10.064, 3.77, 3.089], [2.771, 2.951, 9.692], [0.58, 0.39, 8.351], [1.039, 4.057, 0.953], [2.578, 1.978, 1.636], [6.177, 10.207, 3.83], [3.671, 4.428, 1.221], [10.001, 8.92, 7.339]], "Sc": [[0.601, 8.929, 9.351], [7.859, 8.255, 9.849], [9.027, 0.194, 7.957], [0.416, 6.232, 0.438], [0.157, 4.019, 7.492], [9.8, 0.024, 1.154], [7.436, 8.799, 3.498], [2.682, 0.02, 1.741]], "Si": [[9.493, 8.077, 6.034], [6.807, 5.818, 4.55], [5.088, 0.739, 4.345], [2.415, 9.76, 4.67], [2.417, 6.203, 8.881], [9.097, 3.971, 4.371], [7.993, 3.0, 8.31], [6.484, 3.19, 3.435], [1.795, 0.202, 7.358], [5.313, 8.438, 0.888], [2.56, 3.308, 0.768], [7.331, 3.986, 0.571], [0.267, 8.228, 3.259], [5.719, 9.417, 8.332], [7.774, 6.022, 7.347], [5.477, 1.641, 7.364], [10.062, 3.475, 1.526], [3.072, 2.824, 8.108], [4.594, 5.515, 0.414], [3.34, 8.184, 6.949]]}}, "structure_relaxed_by_dft": {"cubic_cell_side_angstrom": 10.481, "positions_angstrom": {"O": [[1.565, 9.372, 3.34], [8.348, 5.481, 4.181], [4.675, 2.964, 7.783], [9.481, 9.165, 2.736], [2.923, 1.253, 7.678], [0.595, 7.066, 2.275], [3.087, 8.487, 5.38], [1.122, 9.924, 0.619], [4.636, 6.958, 1.105], [9.451, 2.349, 8.191], [9.75, 7.524, 10.142], [3.831, 5.599, 9.441], [9.127, 9.984, 9.874], [7.335, 2.957, 9.778], [8.904, 4.465, 0.769], [7.825, 2.939, 4.311], [7.334, 9.459, 8.136], [6.152, 5.046, 0.298], [8.239, 4.499, 7.804], [2.042, 3.616, 7.201], [8.257, 8.787, 5.342], [7.077, 1.978, 7.389], [1.047, 5.338, 8.924], [5.13, 0.975, 5.936], [1.552, 0.117, 5.749], [5.886, 4.67, 3.896], [2.397, 9.204, 7.827], [9.162, 6.581, 6.696], [3.556, 0.233, 3.952], [6.369, 7.232, 3.855], [2.828, 6.74, 7.387], [4.337, 9.567, 1.37], [5.52, 8.588, 9.72], [6.909, 8.494, 1.294], [4.899, 8.552, 7.222], [7.322, 6.764, 8.661], [5.252, 2.203, 3.644], [9.962, 3.871, 5.673], [1.94, 7.386, 9.919], [5.25, 0.436, 8.473], [0.14, 7.858, 4.859], [6.658, 5.867, 6.172], [6.914, 3.146, 1.892], [9.784, 1.946, 1.233], [10.041, 3.815, 3.087], [2.757, 2.967, 9.682], [0.582, 0.388, 8.353], [1.015, 4.044, 0.947], [2.575, 1.958, 1.613], [6.202, 10.267, 3.782], [3.65, 4.425, 1.213], [10.001, 8.921, 7.336]], "Sc": [[0.614, 8.917, 9.36], [7.878, 8.22, 9.855], [9.033, 0.186, 7.984], [0.465, 6.262, 0.461], [0.16, 4.038, 7.461], [9.813, 0.019, 1.165], [7.425, 8.805, 3.515], [2.7, 0.008, 1.746]], "Si": [[9.48, 8.06, 6.047], [6.782, 5.874, 4.536], [5.103, 0.761, 4.331], [2.433, 9.772, 4.672], [2.426, 6.208, 8.876], [9.077, 4.028, 4.372], [7.978, 2.991, 8.299], [6.462, 3.234, 3.451], [1.802, 0.19, 7.363], [5.323, 8.422, 0.868], [2.539, 3.302, 0.768], [7.311, 3.954, 0.569], [0.259, 8.253, 3.279], [5.741, 9.384, 8.331], [7.768, 6.018, 7.343], [5.471, 1.608, 7.375], [10.041, 3.473, 1.532], [3.068, 2.812, 8.102], [4.585, 5.503, 0.41], [3.359, 8.187, 6.947]]}}, "run_times": ["a learned potential's quench at 7 K/ps in LAMMPS, 4 melts to a run, 4 runs (398 to 403 atoms): 3,692 to 4,913 s each on 4 vCPUs (AMD EPYC).", "a learned potential's quench of 6 small cells in LAMMPS (80 atoms): 195 s on 4 vCPUs (AMD EPYC).", "r²SCAN relaxation, 6 runs (80 atoms): 32 to 164 s each on 16 vCPUs (AMD EPYC, Intel Xeon).", "r²SCAN single point, 6 runs (80 atoms): 6 to 20 s each on 16 vCPUs (Intel Xeon).", "HSE06 single point, 6 runs (80 atoms): 16 to 44 s each on 16 vCPUs (AMD EPYC, Intel Xeon)."]}